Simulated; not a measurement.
{"formula": "GeO", "space_group": "Pca2_1", "property": "phonon spectrum", "method": {"name": "harmonic phonons by finite displacements in r²SCAN+rVV10", "program": "The DFT code for the forces and phonopy 4.13 for the interpolation, with our own scripts for the force constants and sums", "known_error": "In our tests of r²SCAN on insulators without moments, the highest optical frequency at Γ, without any longitudinal shift, was typically 1.3% from the measured one (91 crystals) and the entropy at 298 K 1.2% (62), with nine in ten within about 6 and 4%, but one soft polar mode was 30% too low."}, "notes": ["The force constants are from frozen waves at 8 distinct wavevectors, on a superlattice that is at least 9 Å across.", "The LO–TO splitting is from Born charges and ε∞ found by perturbation theory with r²SCAN.", "The optical frequencies at Γ are without the shift of the longitudinal modes.", "The sums over the modes are given whether or not the crystal survives to each temperature, and leave out anharmonicity and thermal expansion.", "An instability between the calculated wavevectors could be missed, as could a weak one to a uniform strain.", "The Debye temperature is that of a Debye spectrum with the same mean frequency, and can lie far from the usual one, which rests on the sound waves.", "The dispersion's lines are in the reciprocal axes of the conventional cell, and run from Γ up to the wave that doubles the primitive cell. A point with * is interpolated, which is least sure for the lowest branches, and can make a real mode imaginary. At ζ = 0 the longitudinal modes have their shift for that direction. On a superlattice under 10 Å across, a low mode with * can be off by half or more, as one was in our test of HfVGe.", "Wavevectors q are in the reciprocal axes of the conventional cell.", "The remaining notes are on the crystal's structure and ground state.", "The gap in r²SCAN+rVV10 is typically 20 to 30% too narrow, by our tests."], "caution": "Some of these results are doubtful; see the notes after them.", "structure": {"cell": {"a": 5.054, "b": 5.268, "c": 4.739}, "sites": [["Ge", "4a", 0.0372, 0.22, 0], ["O", "4a", 0.1232, 0.0951, 0.369]], "relaxed_in": "r²SCAN+rVV10", "starting_structure": "a guess, made by putting other elements into another crystal's structure, and relaxing or resizing it with learned potentials"}, "values": {"has_imaginary_modes": false, "highest_frequency_cm-1": 657, "optical_frequencies_at_gamma_cm-1": [115, 120, 134, 152, 176, 199, 202, 248, 254, 276, 305, 312, 324, 418, 442, 453, 508, 509, 542, 569, 582], "highest_longitudinal_frequency_at_gamma_cm-1": 657, "frequencies_at_zone_boundary_cm-1": {"q = (0, 1/2, 0)": [27, 37, 56, 126, 130, 138, 147, 170, 203, 205, 245, 250, 275, 321, 325, 328, 421, 444, 459, 515, 517, 567, 588, 656], "q = (1/2, 0, 0)": [47, 47, 94, 94, 129, 129, 159, 159, 223, 223, 238, 238, 287, 287, 314, 314, 463, 463, 492, 492, 550, 550, 593, 593], "q = (1/2, 1/2, 0)": [62, 62, 99, 99, 132, 132, 162, 162, 224, 224, 236, 236, 282, 282, 323, 323, 459, 459, 487, 487, 537, 537, 605, 605], "q = (0, 0, 1/2)": [68, 68, 91, 91, 130, 130, 146, 146, 214, 214, 240, 240, 288, 288, 332, 332, 443, 443, 460, 460, 593, 593, 593, 593], "q = (0, 1/2, 1/2)": [74, 74, 97, 97, 125, 125, 149, 149, 214, 214, 239, 239, 281, 281, 346, 346, 446, 446, 461, 461, 565, 565, 617, 617], "q = (1/2, 1/2, 1/2)": [89, 89, 89, 89, 132, 132, 132, 132, 232, 232, 232, 232, 308, 308, 308, 308, 448, 448, 448, 448, 594, 594, 594, 594], "q = (1/2, 0, 1/2)": [91, 91, 91, 91, 130, 130, 130, 130, 231, 231, 231, 231, 311, 311, 311, 311, 452, 452, 452, 452, 600, 600, 600, 600]}, "dispersion_cm-1": {"(ζ, 0, 0)": {"ζ = 0": [0, 0, 0, 119, 120, 134, 152, 176, 199, 202, 248, 256, 276, 312, 318, 324, 418, 453, 508, 509, 542, 569, 576, 602], "ζ = 1/8*": [12, 25, 31, 118, 120, 135, 147, 177, 202, 206, 247, 255, 277, 308, 315, 324, 423, 456, 503, 510, 540, 573, 574, 601], "ζ = 1/4*": [24, 48, 54, 120, 120, 135, 137, 176, 209, 214, 242, 252, 279, 300, 310, 324, 436, 464, 491, 509, 539, 568, 582, 599], "ζ = 3/8*": [36, 55, 73, 112, 128, 129, 142, 172, 216, 223, 236, 246, 283, 292, 310, 320, 450, 477, 478, 503, 542, 560, 588, 596], "ζ = 1/2": [47, 47, 94, 94, 129, 129, 159, 159, 223, 223, 238, 238, 287, 287, 314, 314, 463, 463, 492, 492, 550, 550, 593, 593]}, "(0, ζ, 0)": {"ζ = 0": [0, 0, 0, 115, 120, 134, 152, 176, 199, 202, 248, 254, 276, 305, 312, 329, 418, 442, 453, 508, 520, 569, 582, 657], "ζ = 1/8*": [8, 13, 21, 117, 122, 134, 152, 176, 199, 202, 247, 254, 276, 307, 314, 329, 418, 442, 454, 510, 519, 568, 583, 657], "ζ = 1/4*": [17, 25, 39, 121, 126, 136, 150, 173, 201, 203, 246, 252, 276, 313, 319, 328, 419, 443, 456, 513, 517, 567, 585, 656], "ζ = 3/8*": [24, 34, 52, 125, 129, 138, 148, 171, 203, 205, 245, 251, 275, 318, 324, 328, 420, 444, 458, 516, 516, 567, 587, 656], "ζ = 1/2": [27, 37, 56, 126, 130, 138, 147, 170, 203, 205, 245, 250, 275, 321, 325, 328, 421, 444, 459, 515, 517, 567, 588, 656]}, "(0, 0, ζ)": {"ζ = 0": [0, 0, 0, 115, 120, 134, 152, 176, 202, 211, 248, 254, 279, 305, 312, 324, 437, 442, 508, 509, 542, 569, 582, 606], "ζ = 1/8*": [16, 25, 43, 115, 117, 132, 151, 170, 209, 209, 248, 252, 280, 303, 316, 324, 438, 442, 498, 499, 554, 575, 583, 605], "ζ = 1/4*": [33, 50, 80, 102, 122, 127, 149, 159, 204, 222, 245, 247, 282, 297, 323, 326, 439, 443, 480, 480, 571, 585, 586, 602], "ζ = 3/8*": [50, 72, 85, 99, 126, 127, 146, 150, 203, 231, 233, 244, 285, 292, 330, 330, 441, 443, 465, 466, 585, 588, 593, 598], "ζ = 1/2": [68, 68, 91, 91, 130, 130, 146, 146, 214, 214, 240, 240, 288, 288, 332, 332, 443, 443, 460, 460, 593, 593, 593, 593]}}, "density_of_states": {"bin_width_cm-1": 40, "percent_of_modes": [1, 8, 8, 14, 2, 13, 6, 9, 5, 0, 2, 11, 4, 2, 9, 4, 0]}, "mean_frequency_cm-1": 300, "mean_frequency_by_element_cm-1": {"Ge": 187, "O": 412}, "debye_temperature_of_the_mean_frequency_K": 575, "widest_gap_cm-1": 72, "branch_groups": [{"branches": 8, "range_cm-1": [0, 177], "kinetic_energy_percent": {"Ge": 85, "O": 15}}, {"branches": 4, "range_cm-1": [199, 256], "kinetic_energy_percent": {"Ge": 70, "O": 30}}, {"branches": 4, "range_cm-1": [272, 346], "kinetic_energy_percent": {"O": 57, "Ge": 43}}, {"branches": 8, "range_cm-1": [418, 657], "kinetic_energy_percent": {"O": 92}}], "zero_point_energy_meV_per_atom": 55.7, "vibrational_free_energy_meV_per_atom": {"50 K": 55, "100 K": 53, "200 K": 40, "298 K": 20, "600 K": -82, "1000 K": -273}, "vibrational_entropy_J_per_K_mol_atoms": {"50 K": 2.4, "100 K": 7.2, "200 K": 16.5, "298 K": 24.0, "600 K": 39.5, "1000 K": 51.8}, "isochoric_heat_capacity_J_per_K_mol_atoms": {"50 K": 4.4, "100 K": 9.9, "200 K": 16.9, "298 K": 20.4, "600 K": 23.6, "1000 K": 24.4}, "isochoric_specific_heat_at_298_K_J_per_g_K": 0.459, "mean_on_site_force_constant_N_per_m": {"Ge": 206, "O": 184}, "rms_displacement_along_one_axis_at_298_K_Å": {"Ge": 0.104, "O": 0.111}, "rms_displacement_along_one_axis_at_0_K_Å": {"Ge": 0.043, "O": 0.06}, "rms_displacement_by_axis_at_298_K_Å": {"Ge": {"a": 0.102, "b": 0.114, "c": 0.094}, "O": {"a": 0.1, "b": 0.136, "c": 0.091}}}, "measured": ["Measured on GeO (phase not stated): standard entropy 50 J/(mol K) (298 K).", "Measured on GeO (phase not stated): standard entropy 50 J/(mol K), or 25 J/(K·mol of atoms) (298.15 K, brown form).", "Measured on GeO (phase not stated): standard entropy 50 J/(mol K) (298.15 K, brown form)."], "ground_state": {"method": "r²SCAN+rVV10", "program": "dft", "energy_above_hull_meV_per_atom": 170, "magnetic_order": "none"}, "notes_on_the_results": {"notes": ["The zone's boundary is listed only where a wave doubles the cell. The softest mode there has 82% of its kinetic energy on Ge and 18% on O, and moves the atoms mostly along a.", "The displacements are rough, since they rest on long waves that slide layers, chains or molecules past one another."]}, "run_times": {"this_property": ["r²SCAN+rVV10 single point (8 atoms, 256 k-points): 14 s on 4 vCPUs (AMD EPYC).", "r²SCAN+rVV10 single point, 54 runs: from 7 s (8 atoms, 256 k-points) to 25 s (16 atoms, 128 k-points) on 16 vCPUs (AMD EPYC), summing to 13 min.", "r²SCAN DFPT permittivity and Born charges with their ground state (8 atoms, 108 k-points, further k-points of its own for the field's response): 10 s on 16 vCPUs (AMD EPYC).", "phonopy, phonon spectrum and thermal properties from given force constants (8 atoms): 3 s on 4 vCPUs (Intel Xeon).", "phonopy, phonon density of states from given force constants (8 atoms): 2 s on 4 vCPUs (Intel Xeon).", "phonopy, phonon dispersion from given force constants (8 atoms): 1 s on 4 vCPUs (Intel Xeon).", "Together these used 3.4 vCPU-hours."]}}